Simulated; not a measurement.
{"material": "Cmcm YGe(001) on Cm AlGa₃N₄(010) [wurtzite (11-20)]", "family": "metals on semiconductors and insulators", "design": {"substrate": "AlGa3N4", "film": "YGe", "fit": 1}, "method": "One abrupt interface between two stoichiometric slabs in vacuum, at 0 K, with the film strained to the substrate. Indices are on the axes of each space group's standard setting. Each crystal was relaxed beforehand in r²SCAN+rVV10 in VASP. The learned potential PET-MAD ranked its faces and endings, and with D3 chose the arrangement, and but for magnetic metals and some other magnets set the film's thinning and inner displacements and each slab's far face, which DFT holds as they are. r²SCAN+rVV10 in our DFT code (PAW, 480 eV, dipole correction) relaxed up to 6 Å on each side of the interface, and the same atoms of each slab alone, for up to three pairs of endings. The values are those of the pair with the highest work of separation less the cost of its two cuts, which is the potential's less what the bare slabs gain in DFT. Band edges are those of the unstrained bulk crystals in HSE06, plus any spin–orbit shift from r²SCAN in VASP, lined up by the atoms' potentials in each slab's middle, and followed to the interface along any field there.", "check_against_measurements": {"summary": "The barriers were compared with published measurements on 249 pairs, whatever face was measured and with a pair's two barriers related by its measured gap, and were 0.45 eV off for electrons and 0.53 for holes (root mean square), with the largest misses on wide gaps. Their differences between two substrates under one metal beat predicting none, though for electrons only narrowly without the gaps of over 5 eV, but those between two metals on one substrate didn't: they were 0.44 eV off against 0.38, though 70% of those measured at 0.2 eV or more had the right sign. The works were compared with those of 62 pairs, mostly from liquid drops on ceramics or glass and then raised by 28% (the median by which the solid metals' calculated surface energies exceed their liquids' measured surface tensions), and were 0.76 J/m² too high on average, most of all on nitrides, SiC and diamond, and their differences were worse than predicting none (1.04 against 0.54 J/m²). The dipole is unchecked. Where two metals' barriers were calculated to differ by 0.65 eV or more, the measured difference was typically a third of that, so a ranking of metals is the calculation's, and may not hold in real contacts. The 25 electron barriers that were calculated at 0.6 eV or less, with 1.5 eV or more for holes, were 0.5 eV too low on average. About a fifth of the library was added after this comparison: most of its magnets, ordered alloys and semimetals, every crystal of over 24 atoms, and those with Pr, Nd or a noble gas. Eleven electron barriers with those metals, seven of them Cr's, were then 0.77 eV off, or 0.43 without Cr on BN, which was 2.2 eV too low. Three more were stopped unfinished.", "properties": {"electron barrier": {"bar": "missed, with an error in a change of substrate of 0.63 eV, against a bar of 0.40 and 1.31 for predicting no change", "least_change_taken_as_resolved": "0.65 eV"}, "hole barrier": {"bar": "missed, with an error in a change of substrate of 0.80 eV, against a bar of 0.40 and 1.71 for predicting no change", "least_change_taken_as_resolved": "0.8 eV"}}, "failed": {"a barrier's change between two metals on one substrate": "an error of 0.44 eV, against a bar of 0.40 and 0.38 for predicting no change", "work of separation": "an error in a change of 1.04 J/m², against a bar of 0.45 and 0.54 for predicting no change"}}, "known_limit": "Against measurements of liquid metals on crystals with a gap, this method's works of separation did worse than predicting no change. They are those of ideal, clean faces, and can be many times the measured ones, above all on diamond, SiC and nitrides. Our DFT code often warns that a k-mesh, which is shifted off Γ, lacks the crystal's symmetry. For 107 bulk crystals with that warning, the HSE06 gaps were within 0.1 eV of VASP's. Its effect on the slabs is untested.", "warnings": ["AlGa₃N₄ is a small ordered cell, which stands for a crystal whose mixed atoms are usually disordered. Its gap and band edges may differ from a random one's by a few tenths of an eV.", "Nothing tests how far the two crystals would react in time, or whether this interface could be grown. Other faces, endings or oxygen contents can give very different values."], "caution": "Some of these results are doubtful; see the notes after them.", "substrate": {"formula": "AlGa3N4", "space_group": "Cm", "lattice_lengths_A": [11.642, 3.161, 5.475], "face": "(010)", "cells_in_the_ending": 1, "outer_planes_before_relaxing": "AlGa₃N₄, AlGa₃N₄ at 1.6 Å", "on_the_relaxed_bare_face": "each element's outermost atom lies at a depth of 0.0 Å for N, 0.2 Å for Ga and 0.3 Å for Al", "hse06_gap_eV": 3.73, "r2scan_rvv10_gap_without_spin_orbit_coupling_eV": 2.87, "spin_orbit_coupling_included": true, "bare_ionisation_energy_eV": 6.68, "bare_electron_affinity_eV": 2.95}, "film": {"formula": "YGe", "space_group": "Cmcm", "lattice_lengths_A": [4.276, 10.685, 3.942], "face": "(001)", "cells_in_the_ending": 1, "outer_planes_before_relaxing": "YGe, YGe at 2.0 Å", "on_the_relaxed_bare_face": "each element's outermost atom lies at a depth of 0.0 Å for Ge and 0.0 Å for Y", "note": "The lattice lengths are the unstrained crystal's, and the bare levels the strained film's.", "bare_work_function_eV": 3.16}, "fit": "5 cells of YGe(001) on 2 of AlGa₃N₄(010), with [010] along [001], in 112.5 Å² and 252 atoms; the film is strained by +2.5% and −3.9% in the plane and +1.8% along its normal", "values": {"electron_barrier_eV": 1.38, "hole_barrier_eV": 2.35, "work_of_separation_J_per_m2": 1.56, "shortest_distance_across_A": 1.99, "interface_dipole_eV": -1.17}, "standard_errors": {}, "definitions": {"electron_barrier_eV": "The substrate's conduction edge less the Fermi level.", "hole_barrier_eV": "The Fermi level less the substrate's valence edge.", "work_of_separation_J_per_m2": "The energy to part the interface into two relaxed slabs, with the film still strained.", "shortest_distance_across_A": "The shortest distance between an atom of the substrate and one of the film.", "interface_dipole_eV": "How far joining raises the film's levels against the substrate's, from where a common vacuum level puts them."}, "search": ["the learned potential PET-MAD, with D3's dispersion, relaxed 32 placings, and has a work of separation of 1.71 J/m² for this one", "AlGa₃N₄ ends, before relaxing and in one cell of its face, in AlGa₃N₄, AlGa₃N₄ at 1.6 Å", "YGe ends, before relaxing and in one cell of its face, in YGe, YGe at 2.0 Å", "AlGa₃N₄'s indices are on its ordered cell's axes, and its (010) is the (11-20) face of its parent wurtzite"], "other_endings": [], "bonding": "shortest distance across 1.99 Å (Ge–N, the film's atom first); contacts within 1.17 times their covalent radii and 0.7 Å of both atoms' shortest: Ge–N 1.8 per nm² at 1.99–2.00 Å, Y–N 4.4 per nm² at 2.27–2.32 Å, Ge–Ga 1.8 per nm² at 2.56–2.61 Å, Ge–Al 0.9 per nm² at 2.73 Å, Y–Ga 2.7 per nm² at 2.73–2.94 Å, Y–Al 0.9 per nm² at 3.01 Å", "structure": {"cell_A": [[-10.951, 0.0, 0.0], [-5.476, -10.274, 0.0], [0.0, 0.0, 43.2]], "symbols": "Ga Ga Ga Al N N N N Ga Ga Ga Al N N N N Ga Ga Ga Al N N N N Ga Ga Ga Al N N N N Ga Ga Ga Al N N N N Ga Ga Ga Al N N N N Ga Ga Ga Al N N N N Ga Ga Ga Al N N N N Ga Ga Ga Al N N N N Ga Ga Ga Al N N N N Ga Ga Ga Al N N N N Ga Ga Ga Al N N N N Ga Ga Ga Al N N N N Ga Ga Ga Al N N N N Ga Ga Ga Al N N N N Ga Ga Ga Al N N N N Ga Ga Ga Al N N N N Ga Ga Ga Al N N N N Ga Ga Ga Al N N N N Ga Ga Ga Al N N N N Ga Ga Ga Al N N N N Ga Ga Ga Al N N N N Ga Ga Ga Al N N N N Ga Ga Ga Al N N N N Y Ge Y Ge Y Ge Y Ge Y Ge Y Ge Y Ge Y Ge Y Ge Y Ge Y Ge Y Ge Y Ge Y Ge Y Ge Y Ge Y Ge Y Ge Y Ge Y Ge Y Ge Y Ge Y Ge Y Ge Y Ge Y Ge Y Ge Y Ge Y Ge Y Ge", "substrate_atoms": 192, "positions_from_the_learned_potential_A": [[-8.41, -5.25, 7.01], [-9.87, -7.83, 7.03], [-2.92, -0.1, 7.01], [-9.86, -2.66, 7.05], [-8.2, -7.06, 6.87], [-10.07, -9.63, 6.76], [-8.24, -1.91, 6.82], [-10.05, -4.42, 6.8], [-10.98, -10.27, 8.33], [-7.28, -2.55, 8.34], [-10.97, -5.12, 8.33], [-7.29, -7.69, 8.36], [-10.92, -1.95, 8.4], [-7.3, -4.49, 8.37], [-5.52, -7.07, 8.38], [-7.31, -9.58, 8.37], [-8.22, -5.14, 9.98], [-10.03, -7.69, 9.99], [-8.21, -10.26, 9.99], [-10.03, -2.56, 9.99], [-8.17, -7.1, 9.97], [-10.05, -9.64, 9.95], [-8.24, -1.94, 9.96], [-10.04, -4.46, 9.96], [-5.48, -0.0, 11.55], [-7.3, -2.56, 11.55], [-10.94, -5.12, 11.55], [-7.3, -7.69, 11.55], [-10.91, -1.96, 11.55], [-7.3, -4.5, 11.55], [-5.51, -7.07, 11.55], [-7.29, -9.58, 11.55], [-8.21, -5.14, 13.13], [-10.04, -7.69, 13.13], [-8.2, -10.25, 13.13], [-10.04, -2.55, 13.13], [-8.17, -7.1, 13.13], [-10.04, -9.64, 13.13], [-8.25, -1.93, 13.13], [-10.03, -4.45, 13.13], [-5.48, -0.0, 14.71], [-7.3, -2.56, 14.71], [-10.94, -5.12, 14.71], [-7.3, -7.69, 14.71], [-10.91, -1.96, 14.71], [-7.3, -4.5, 14.71], [-5.51, -7.07, 14.71], [-7.29, -9.58, 14.71], [-8.21, -5.14, 16.29], [-10.04, -7.69, 16.29], [-8.2, -10.25, 16.29], [-10.04, -2.55, 16.29], [-8.17, -7.1, 16.29], [-10.04, -9.64, 16.29], [-8.25, -1.93, 16.29], [-10.03, -4.45, 16.29], [-5.48, -0.0, 17.87], [-7.3, -2.56, 17.87], [-10.94, -5.12, 17.87], [-7.3, -7.69, 17.87], [-10.91, -1.96, 17.87], [-7.3, -4.5, 17.87], [-5.51, -7.07, 17.87], [-7.29, -9.58, 17.87], [-8.22, -5.14, 19.44], [-10.03, -7.7, 19.43], [-8.2, -10.25, 19.44], [-10.04, -2.55, 19.44], [-8.16, -7.1, 19.47], [-10.03, -9.64, 19.45], [-8.25, -1.94, 19.46], [-10.03, -4.45, 19.45], [-10.96, -10.27, 21.01], [-7.3, -2.55, 21.02], [-10.96, -5.13, 21.0], [-7.28, -7.7, 21.03], [-10.91, -1.97, 21.02], [-7.31, -4.49, 21.03], [-5.5, -7.07, 21.05], [-7.31, -9.6, 21.05], [-8.27, -5.12, 22.59], [-9.97, -7.68, 22.57], [-8.23, -10.27, 22.63], [-10.04, -2.59, 22.58], [-8.11, -7.07, 22.66], [-10.04, -9.61, 22.61], [-8.26, -1.93, 22.63], [-10.06, -4.48, 22.61], [-11.06, -10.07, 24.19], [-7.22, -2.44, 24.19], [-10.96, -5.16, 24.21], [-7.13, -7.71, 24.18], [-10.97, -2.15, 24.15], [-7.32, -4.38, 24.13], [-5.37, -7.02, 24.27], [-7.19, -9.58, 24.08], [-2.94, -5.25, 7.01], [-4.39, -7.83, 7.03], [-8.39, -0.1, 7.01], [-4.38, -2.66, 7.05], [-13.67, -7.06, 6.87], [-15.55, -9.63, 6.76], [-2.76, -1.91, 6.82], [-4.57, -4.42, 6.8], [-5.5, -10.27, 8.33], [-1.81, -2.55, 8.34], [-5.49, -5.12, 8.33], [-12.76, -7.69, 8.36], [-5.44, -1.95, 8.4], [-12.78, -4.49, 8.37], [-10.99, -7.07, 8.38], [-12.78, -9.58, 8.37], [-2.75, -5.14, 9.98], [-4.56, -7.69, 9.99], [-13.69, -10.26, 9.99], [-4.55, -2.56, 9.99], [-13.64, -7.1, 9.97], [-15.53, -9.64, 9.95], [-2.76, -1.94, 9.96], [-4.57, -4.46, 9.96], [-10.95, -0.0, 11.55], [-1.82, -2.56, 11.55], [-5.47, -5.12, 11.55], [-12.77, -7.69, 11.55], [-5.43, -1.96, 11.55], [-12.78, -4.5, 11.55], [-10.99, -7.07, 11.55], [-12.77, -9.58, 11.55], [-13.69, -5.14, 13.13], [-4.56, -7.69, 13.13], [-13.68, -10.25, 13.13], [-4.56, -2.55, 13.13], [-13.65, -7.1, 13.13], [-15.51, -9.64, 13.13], [-2.77, -1.93, 13.13], [-4.56, -4.45, 13.13], [-10.95, -0.0, 14.71], [-1.82, -2.56, 14.71], [-5.47, -5.12, 14.71], [-12.77, -7.69, 14.71], [-5.43, -1.96, 14.71], [-12.78, -4.5, 14.71], [-10.99, -7.07, 14.71], [-12.77, -9.58, 14.71], [-13.69, -5.14, 16.29], [-4.56, -7.69, 16.29], [-13.68, -10.25, 16.29], [-4.56, -2.55, 16.29], [-13.65, -7.1, 16.29], [-15.51, -9.64, 16.29], [-2.77, -1.93, 16.29], [-4.56, -4.45, 16.29], [-10.95, -0.0, 17.87], [-1.82, -2.56, 17.87], [-5.47, -5.12, 17.87], [-12.77, -7.69, 17.87], [-5.43, -1.96, 17.87], [-12.78, -4.5, 17.87], [-10.99, -7.07, 17.87], [-12.77, -9.58, 17.87], [-2.74, -5.14, 19.41], [-4.56, -7.7, 19.44], [-13.69, -10.26, 19.43], [-4.56, -2.54, 19.44], [-13.66, -7.09, 19.43], [-15.52, -9.64, 19.47], [-2.77, -1.93, 19.46], [-4.55, -4.44, 19.45], [-0.02, -0.01, 21.03], [-1.82, -2.55, 21.02], [-5.48, -5.12, 20.97], [-12.76, -7.71, 20.97], [-5.44, -1.95, 21.03], [-12.78, -4.49, 20.99], [-10.97, -7.08, 21.02], [-12.77, -9.6, 21.01], [-2.75, -5.16, 22.5], [-4.55, -7.73, 22.62], [-13.7, -10.25, 22.58], [-4.57, -2.48, 22.63], [-13.67, -7.09, 22.52], [-15.54, -9.68, 22.68], [-2.77, -1.95, 22.65], [-4.56, -4.4, 22.6], [-11.02, -0.22, 24.22], [-1.85, -2.76, 24.15], [-5.68, -5.21, 23.87], [-12.67, -7.62, 24.0], [-5.4, -1.79, 24.19], [-12.86, -4.71, 24.14], [-10.91, -7.09, 24.13], [-12.9, -9.45, 24.13], [-6.8, -7.29, 36.41], [-14.41, -7.29, 36.44], [-4.3, -5.23, 34.43], [-7.32, -5.23, 34.42], [-6.78, -7.29, 32.37], [-14.7, -7.29, 32.35], [-4.39, -5.28, 30.36], [-7.42, -5.31, 30.3], [-6.85, -7.28, 27.92], [-14.71, -7.26, 28.24], [-3.47, -5.21, 25.77], [-7.85, -5.12, 25.97], [-12.27, -9.34, 36.41], [-8.93, -9.34, 36.44], [-9.77, -7.29, 34.43], [-12.8, -7.29, 34.42], [-12.25, -9.34, 32.37], [-9.22, -9.34, 32.35], [-9.86, -7.29, 30.37], [-12.92, -7.3, 30.38], [-12.2, -9.43, 28.43], [-9.3, -9.36, 28.41], [-9.91, -7.35, 26.14], [-12.78, -7.24, 26.63], [-1.32, -1.12, 36.41], [-8.93, -1.12, 36.44], [-15.25, -9.34, 34.43], [-7.32, -9.34, 34.42], [-1.3, -1.12, 32.37], [-9.22, -1.12, 32.35], [-15.33, -9.31, 30.33], [-7.42, -9.24, 30.32], [-1.29, -0.89, 28.34], [-9.23, -1.05, 28.29], [-14.53, -9.25, 25.82], [-7.8, -9.51, 26.02], [-6.79, -3.18, 36.41], [-3.45, -3.18, 36.44], [-4.29, -1.12, 34.43], [-7.32, -1.12, 34.42], [-6.78, -3.18, 32.37], [-3.75, -3.18, 32.35], [-4.38, -1.14, 30.37], [-7.43, -1.19, 30.37], [-6.83, -3.37, 28.29], [-3.81, -3.29, 28.35], [-4.4, -1.34, 26.27], [-7.47, -1.28, 26.5], [-12.27, -5.23, 36.41], [-8.93, -5.23, 36.44], [-9.77, -3.18, 34.43], [-1.84, -3.18, 34.42], [-12.25, -5.23, 32.37], [-9.22, -5.23, 32.35], [-9.86, -3.17, 30.36], [-1.95, -3.11, 30.39], [-12.2, -5.17, 28.49], [-9.28, -5.23, 28.37], [-9.98, -2.91, 26.13], [-1.98, -2.97, 26.69]], "relaxed_positions_A": [[-8.41, -5.25, 7.01], [-9.87, -7.83, 7.03], [-2.92, -0.1, 7.01], [-9.86, -2.66, 7.05], [-8.2, -7.06, 6.87], [-10.07, -9.63, 6.76], [-8.24, -1.91, 6.82], [-10.05, -4.42, 6.8], [-10.98, -10.27, 8.33], [-7.28, -2.55, 8.34], [-10.97, -5.12, 8.33], [-7.29, -7.69, 8.36], [-10.92, -1.95, 8.4], [-7.3, -4.49, 8.37], [-5.52, -7.07, 8.38], [-7.31, -9.58, 8.37], [-8.22, -5.14, 9.98], [-10.03, -7.69, 9.99], [-8.21, -10.26, 9.99], [-10.03, -2.56, 9.99], [-8.17, -7.1, 9.97], [-10.05, -9.64, 9.95], [-8.24, -1.94, 9.96], [-10.04, -4.46, 9.96], [-5.48, -0.0, 11.55], [-7.3, -2.56, 11.55], [-10.94, -5.12, 11.55], [-7.3, -7.69, 11.55], [-10.91, -1.96, 11.55], [-7.3, -4.5, 11.55], [-5.51, -7.07, 11.55], [-7.29, -9.58, 11.55], [-8.21, -5.14, 13.13], [-10.04, -7.69, 13.13], [-8.2, -10.25, 13.13], [-10.04, -2.55, 13.13], [-8.17, -7.1, 13.13], [-10.04, -9.64, 13.13], [-8.25, -1.93, 13.13], [-10.03, -4.45, 13.13], [-5.48, -0.0, 14.71], [-7.3, -2.56, 14.71], [-10.94, -5.12, 14.71], [-7.3, -7.69, 14.71], [-10.91, -1.96, 14.71], [-7.3, -4.5, 14.71], [-5.51, -7.07, 14.71], [-7.29, -9.58, 14.71], [-8.21, -5.14, 16.29], [-10.04, -7.69, 16.29], [-8.2, -10.25, 16.29], [-10.04, -2.55, 16.29], [-8.17, -7.1, 16.29], [-10.04, -9.64, 16.29], [-8.25, -1.93, 16.29], [-10.03, -4.45, 16.29], [-5.48, -0.0, 17.87], [-7.3, -2.56, 17.87], [-10.94, -5.12, 17.87], [-7.3, -7.69, 17.87], [-10.91, -1.96, 17.87], [-7.3, -4.5, 17.87], [-5.51, -7.07, 17.87], [-7.29, -9.58, 17.87], [-8.21, -5.14, 19.44], [-10.03, -7.7, 19.44], [-8.2, -10.25, 19.44], [-10.04, -2.55, 19.44], [-8.16, -7.1, 19.46], [-10.03, -9.64, 19.44], [-8.25, -1.93, 19.45], [-10.03, -4.45, 19.44], [-10.96, -10.27, 21.01], [-7.3, -2.54, 21.04], [-10.96, -5.13, 21.0], [-7.26, -7.7, 21.03], [-10.91, -1.96, 21.02], [-7.3, -4.48, 21.01], [-5.49, -7.07, 21.05], [-7.29, -9.6, 21.02], [-8.21, -5.12, 22.58], [-9.93, -7.67, 22.56], [-8.2, -10.28, 22.6], [-10.04, -2.59, 22.58], [-8.08, -7.07, 22.64], [-10.01, -9.6, 22.55], [-8.26, -1.9, 22.62], [-10.02, -4.48, 22.56], [-11.01, -10.07, 24.11], [-7.26, -2.42, 24.21], [-10.88, -5.15, 24.17], [-7.1, -7.71, 24.17], [-10.99, -2.18, 24.13], [-7.37, -4.36, 24.12], [-5.37, -7.02, 24.33], [-7.23, -9.58, 24.07], [-2.94, -5.25, 7.01], [-4.39, -7.83, 7.03], [-8.39, -0.1, 7.01], [-4.38, -2.66, 7.05], [-13.67, -7.06, 6.87], [-15.55, -9.63, 6.76], [-2.76, -1.91, 6.82], [-4.57, -4.42, 6.8], [-5.5, -10.27, 8.33], [-1.81, -2.55, 8.34], [-5.49, -5.12, 8.33], [-12.76, -7.69, 8.36], [-5.44, -1.95, 8.4], [-12.78, -4.49, 8.37], [-10.99, -7.07, 8.38], [-12.78, -9.58, 8.37], [-2.75, -5.14, 9.98], [-4.56, -7.69, 9.99], [-13.69, -10.26, 9.99], [-4.55, -2.56, 9.99], [-13.64, -7.1, 9.97], [-15.53, -9.64, 9.95], [-2.76, -1.94, 9.96], [-4.57, -4.46, 9.96], [-10.95, -0.0, 11.55], [-1.82, -2.56, 11.55], [-5.47, -5.12, 11.55], [-12.77, -7.69, 11.55], [-5.43, -1.96, 11.55], [-12.78, -4.5, 11.55], [-10.99, -7.07, 11.55], [-12.77, -9.58, 11.55], [-13.69, -5.14, 13.13], [-4.56, -7.69, 13.13], [-13.68, -10.25, 13.13], [-4.56, -2.55, 13.13], [-13.65, -7.1, 13.13], [-15.51, -9.64, 13.13], [-2.77, -1.93, 13.13], [-4.56, -4.45, 13.13], [-10.95, -0.0, 14.71], [-1.82, -2.56, 14.71], [-5.47, -5.12, 14.71], [-12.77, -7.69, 14.71], [-5.43, -1.96, 14.71], [-12.78, -4.5, 14.71], [-10.99, -7.07, 14.71], [-12.77, -9.58, 14.71], [-13.69, -5.14, 16.29], [-4.56, -7.69, 16.29], [-13.68, -10.25, 16.29], [-4.56, -2.55, 16.29], [-13.65, -7.1, 16.29], [-15.51, -9.64, 16.29], [-2.77, -1.93, 16.29], [-4.56, -4.45, 16.29], [-10.95, -0.0, 17.87], [-1.82, -2.56, 17.87], [-5.47, -5.12, 17.87], [-12.77, -7.69, 17.87], [-5.43, -1.96, 17.87], [-12.78, -4.5, 17.87], [-10.99, -7.07, 17.87], [-12.77, -9.58, 17.87], [-2.75, -5.14, 19.43], [-4.56, -7.7, 19.46], [-13.69, -10.26, 19.44], [-4.56, -2.55, 19.45], [-13.65, -7.09, 19.43], [-15.52, -9.64, 19.47], [-2.77, -1.93, 19.45], [-4.56, -4.45, 19.46], [0.0, -0.0, 21.08], [-1.82, -2.55, 21.03], [-5.48, -5.11, 21.05], [-12.77, -7.7, 20.98], [-5.44, -1.95, 21.03], [-12.78, -4.49, 20.99], [-10.97, -7.07, 21.01], [-12.77, -9.59, 21.0], [-2.79, -5.15, 22.51], [-4.57, -7.7, 22.68], [-13.71, -10.22, 22.59], [-4.58, -2.51, 22.64], [-13.67, -7.09, 22.53], [-15.55, -9.66, 22.73], [-2.78, -1.97, 22.65], [-4.59, -4.41, 22.65], [-11.05, -0.24, 24.36], [-1.86, -2.79, 24.16], [-5.6, -5.03, 24.28], [-12.61, -7.57, 24.0], [-5.44, -1.75, 24.16], [-12.79, -4.74, 24.11], [-10.85, -7.08, 24.14], [-12.82, -9.41, 24.1], [-6.95, -7.3, 36.49], [-14.56, -7.3, 36.52], [-4.45, -5.24, 34.51], [-7.48, -5.25, 34.49], [-6.93, -7.3, 32.45], [-14.86, -7.3, 32.43], [-4.46, -5.28, 30.42], [-7.44, -5.32, 30.31], [-6.96, -7.28, 28.02], [-14.68, -7.28, 28.31], [-3.32, -5.27, 25.77], [-8.14, -5.0, 25.85], [-12.43, -9.36, 36.49], [-9.09, -9.35, 36.52], [-9.93, -7.3, 34.51], [-12.95, -7.3, 34.49], [-12.41, -9.35, 32.45], [-9.38, -9.35, 32.43], [-9.94, -7.3, 30.48], [-12.96, -7.31, 30.4], [-12.19, -9.45, 28.5], [-9.3, -9.35, 28.49], [-9.92, -7.29, 26.2], [-12.72, -7.31, 26.72], [-1.48, -1.14, 36.49], [-9.09, -1.13, 36.52], [-15.4, -9.35, 34.51], [-7.48, -9.36, 34.49], [-1.46, -1.13, 32.45], [-9.38, -1.13, 32.43], [-15.4, -9.32, 30.4], [-7.44, -9.24, 30.33], [-1.36, -0.86, 28.32], [-9.2, -1.08, 28.42], [-14.46, -9.2, 25.73], [-8.18, -9.6, 25.83], [-6.95, -3.19, 36.49], [-3.61, -3.19, 36.52], [-4.45, -1.13, 34.51], [-7.48, -1.14, 34.49], [-6.93, -3.19, 32.45], [-3.9, -3.19, 32.43], [-4.45, -1.14, 30.45], [-7.47, -1.23, 30.39], [-6.89, -3.38, 28.27], [-3.74, -3.27, 28.46], [-4.52, -1.53, 26.25], [-7.51, -1.24, 26.53], [-12.43, -5.25, 36.49], [-9.09, -5.24, 36.52], [-9.93, -3.19, 34.51], [-2.0, -3.19, 34.49], [-12.41, -5.24, 32.45], [-9.38, -5.24, 32.43], [-9.92, -3.18, 30.44], [-1.99, -3.09, 30.4], [-12.18, -5.18, 28.55], [-9.28, -5.26, 28.49], [-10.07, -2.77, 26.16], [-1.99, -2.99, 26.71]], "largest_force_eV_per_A": 0.063}, "notes_on_the_results": {"warnings": ["The joined cell has rearranged, moving an atom of Y in YGe by 1.4 Å, and another search could end elsewhere."]}, "run_times": ["structure search with the learned potential PET-MAD and D3 (252 atoms): 594 s on 16 vCPUs (Intel Xeon).", "r²SCAN+rVV10 potentials and edges of a bulk crystal in our DFT code (8 atoms): 8 s on 16 vCPUs (Intel Xeon).", "HSE06 band edges of a bulk crystal in our DFT code (8 atoms): 14 s on 16 vCPUs (Intel Xeon).", "r²SCAN+rVV10 relaxation of a slab in our DFT code, 3 runs (60 to 252 atoms): 239 to 1,501 s each on 16 vCPUs (Intel Xeon).", "r²SCAN+rVV10 single point of a slab in our DFT code (252 atoms): 694 s on 60 vCPUs (Intel Xeon).", "r²SCAN+rVV10 single point of a slab in our DFT code, 2 runs (60 to 192 atoms): 127 to 282 s each on 16 vCPUs (Intel Xeon)."]}